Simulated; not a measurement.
{"material": "P6₃/mmc Re(10-11) on Fdd2 TiP₂S₆(100)", "family": "metals on semiconductors and insulators", "design": {"substrate": "TiP2S6", "film": "Re", "fit": 1}, "method": "One abrupt interface between two stoichiometric slabs in vacuum, at 0 K, with the film strained to the substrate. Indices are on the axes of each space group's standard setting. Each crystal was relaxed beforehand in r²SCAN+rVV10 in VASP. The learned potential PET-MAD ranked its faces and endings, and with D3 chose the arrangement, and but for magnetic metals and some other magnets set the film's thinning and inner displacements and each slab's far face, which DFT holds as they are. r²SCAN+rVV10 in our DFT code (PAW, 480 eV, dipole correction) relaxed up to 6 Å on each side of the interface, and the same atoms of each slab alone, for up to three pairs of endings. The values are those of the pair with the highest work of separation less the cost of its two cuts, which is the potential's less what the bare slabs gain in DFT. Band edges are those of the unstrained bulk crystals in HSE06, plus any spin–orbit shift from r²SCAN in VASP, lined up by the atoms' potentials in each slab's middle, and followed to the interface along any field there.", "check_against_measurements": {"summary": "The barriers were compared with published measurements on 249 pairs, whatever face was measured and with a pair's two barriers related by its measured gap, and were 0.45 eV off for electrons and 0.53 for holes (root mean square), with the largest misses on wide gaps. Their differences between two substrates under one metal beat predicting none, though for electrons only narrowly without the gaps of over 5 eV, but those between two metals on one substrate didn't: they were 0.44 eV off against 0.38, though 70% of those measured at 0.2 eV or more had the right sign. The works were compared with those of 62 pairs, mostly from liquid drops on ceramics or glass and then raised by 28% (the median by which the solid metals' calculated surface energies exceed their liquids' measured surface tensions), and were 0.76 J/m² too high on average, most of all on nitrides, SiC and diamond, and their differences were worse than predicting none (1.04 against 0.54 J/m²). The dipole is unchecked. Where two metals' barriers were calculated to differ by 0.65 eV or more, the measured difference was typically a third of that, so a ranking of metals is the calculation's, and may not hold in real contacts. The 25 electron barriers that were calculated at 0.6 eV or less, with 1.5 eV or more for holes, were 0.5 eV too low on average. About a fifth of the library was added after this comparison: most of its magnets, ordered alloys and semimetals, every crystal of over 24 atoms, and those with Pr, Nd or a noble gas. Eleven electron barriers with those metals, seven of them Cr's, were then 0.77 eV off, or 0.43 without Cr on BN, which was 2.2 eV too low. Three more were stopped unfinished.", "properties": {"electron barrier": {"bar": "missed, with an error in a change of substrate of 0.63 eV, against a bar of 0.40 and 1.31 for predicting no change", "least_change_taken_as_resolved": "0.65 eV"}, "hole barrier": {"bar": "missed, with an error in a change of substrate of 0.80 eV, against a bar of 0.40 and 1.71 for predicting no change", "least_change_taken_as_resolved": "0.8 eV"}}, "failed": {"a barrier's change between two metals on one substrate": "an error of 0.44 eV, against a bar of 0.40 and 0.38 for predicting no change", "work of separation": "an error in a change of 1.04 J/m², against a bar of 0.45 and 0.54 for predicting no change"}}, "known_limit": "Against measurements of liquid metals on crystals with a gap, this method's works of separation did worse than predicting no change. They are those of ideal, clean faces, and can be many times the measured ones, above all on diamond, SiC and nitrides. Our DFT code often warns that a k-mesh, which is shifted off Γ, lacks the crystal's symmetry. For 107 bulk crystals with that warning, the HSE06 gaps were within 0.1 eV of VASP's. Its effect on the slabs is untested.", "warnings": ["Nothing tests how far the two crystals would react in time, or whether this interface could be grown. Other faces, endings or oxygen contents can give very different values."], "caution": "Some of these results are doubtful; see the notes after them.", "substrate": {"formula": "TiP2S6", "space_group": "Fdd2", "lattice_lengths_A": [7.633, 11.07, 21.064], "face": "(100)", "cells_in_the_ending": 1, "outer_planes_before_relaxing": "S₂, P at 1.2 Å, TiS₄ at 2.0 Å, P₂ at 3.0 Å (the cut goes through a plane of TiS₆, and leaves it partly filled, with S₂)", "on_the_relaxed_bare_face": "each element's outermost atom lies at a depth of 0.0 Å for S, 1.1 Å for P and 2.2 Å for Ti", "hse06_gap_eV": 2.33, "r2scan_rvv10_gap_without_spin_orbit_coupling_eV": 1.57, "spin_orbit_coupling_included": false, "bare_ionisation_energy_eV": 7.03, "bare_electron_affinity_eV": 4.71}, "film": {"formula": "Re", "space_group": "P6_3/mmc", "lattice_lengths_A": [2.751, 2.751, 4.448], "face": "(10-11)", "cells_in_the_ending": 1, "outer_planes_before_relaxing": "Re, Re at 0.4 Å, Re at 2.1 Å, Re at 2.5 Å", "note": "The lattice lengths are the unstrained crystal's, and the bare levels the strained film's.", "bare_work_function_eV": 5.13}, "fit": "8 cells of Re(10-11) on 1 of TiP₂S₆(100), with [1-210] along [010], in 116.6 Å² and 186 atoms; the film is strained by +4.4% and +0.6% in the plane and −1.8% along its normal", "values": {"electron_barrier_eV": 0.6, "hole_barrier_eV": 1.72, "work_of_separation_J_per_m2": 3.53, "shortest_distance_across_A": 2.26, "interface_dipole_eV": -0.18}, "standard_errors": {}, "definitions": {"electron_barrier_eV": "The substrate's conduction edge less the Fermi level.", "hole_barrier_eV": "The Fermi level less the substrate's valence edge.", "work_of_separation_J_per_m2": "The energy to part the interface into two relaxed slabs, with the film still strained.", "shortest_distance_across_A": "The shortest distance between an atom of the substrate and one of the film.", "interface_dipole_eV": "How far joining raises the film's levels against the substrate's, from where a common vacuum level puts them."}, "search": ["the learned potential PET-MAD, with D3's dispersion, relaxed 32 placings, and has a work of separation of 3.43 J/m² for this one", "TiP₂S₆ ends, before relaxing and in one cell of its face, in S₂, P at 1.2 Å, TiS₄ at 2.0 Å, P₂ at 3.0 Å (the cut goes through a plane of TiS₆, and leaves it partly filled, with S₂)", "Re ends, before relaxing and in one cell of its face, in Re, Re at 0.4 Å, Re at 2.1 Å, Re at 2.5 Å"], "other_endings": [], "bonding": "shortest distance across 2.26 Å (Re–P, the film's atom first); contacts within 1.17 times their covalent radii and 0.7 Å of both atoms' shortest: Re–P 6.0 per nm² at 2.26–2.69 Å, Re–S 21.4 per nm² at 2.30–2.55 Å, Re–Ti 1.7 per nm² at 2.94–2.98 Å", "structure": {"cell_A": [[11.07, 0.0, 0.0], [-5.535, 10.532, 0.0], [0.0, 0.0, 44.8]], "symbols": "S S P S S Ti S S P P S S S Ti S S S P P S S S Ti S S S P P S S S Ti S S S P P S S S Ti S S S P P S S S Ti S S S P P S S S Ti S S S P P S S S Ti S S S P P S S S Ti S S S P P S S Ti S S P S S Re Re Re Re Re Re Re Re Re Re Re Re Re Re Re Re Re Re Re Re Re Re Re Re Re Re Re Re Re Re Re Re Re Re Re Re Re Re Re Re Re Re Re Re Re Re Re Re Re Re Re Re Re Re Re Re Re Re Re Re Re Re Re Re Re Re Re Re Re Re Re Re Re Re Re Re Re Re Re Re Re Re Re Re Re Re Re Re Re Re Re Re Re Re Re Re", "substrate_atoms": 90, "positions_from_the_learned_potential_A": [[7.41, 0.26, 6.83], [8.14, 3.62, 7.1], [7.43, 1.81, 7.93], [5.14, 5.65, 8.36], [5.78, 2.41, 8.98], [7.09, 4.41, 8.98], [-0.29, 1.65, 8.84], [5.67, 8.95, 8.71], [8.92, 1.78, 9.61], [5.96, 7.12, 9.47], [8.62, 3.55, 10.62], [2.42, 0.29, 10.41], [-3.23, 6.52, 9.93], [11.05, 0.0, 10.6], [2.9, 7.03, 10.81], [8.65, 0.18, 10.81], [2.54, 3.62, 10.72], [4.83, 7.13, 11.39], [2.09, 1.85, 11.63], [5.47, 8.81, 12.32], [0.33, 5.54, 12.37], [0.23, 1.64, 12.4], [2.75, 5.27, 12.5], [5.33, 1.66, 12.63], [5.2, 5.48, 12.48], [0.22, 8.88, 12.65], [3.46, 1.86, 13.36], [0.7, 7.12, 13.57], [3.02, 3.61, 14.28], [7.96, 0.27, 14.29], [2.56, 6.91, 14.32], [5.54, 0.01, 14.42], [-2.56, 6.91, 14.52], [3.11, 0.27, 14.54], [8.05, 3.61, 14.56], [-0.7, 7.12, 15.27], [7.61, 1.86, 15.47], [-0.25, 8.88, 16.18], [5.88, 5.54, 16.2], [5.75, 1.64, 16.23], [-2.77, 5.27, 16.33], [-0.21, 1.64, 16.42], [-0.34, 5.54, 16.45], [5.79, 8.88, 16.47], [9.0, 1.86, 17.18], [6.23, 7.12, 17.38], [8.56, 3.61, 18.09], [2.43, 0.27, 18.11], [-2.98, 6.91, 18.14], [0.0, 0.01, 18.23], [2.98, 6.91, 18.33], [8.64, 0.27, 18.36], [2.51, 3.61, 18.38], [4.84, 7.12, 19.09], [2.07, 1.86, 19.29], [5.28, 8.88, 20.0], [0.34, 5.54, 20.02], [0.21, 1.64, 20.04], [2.77, 5.27, 20.14], [5.32, 1.64, 20.24], [5.19, 5.54, 20.27], [0.25, 8.88, 20.28], [3.46, 1.86, 20.99], [0.66, 7.07, 21.25], [2.97, 3.6, 21.91], [7.19, 0.85, 23.13], [2.49, 6.89, 22.03], [-0.13, 10.44, 21.97], [-2.65, 7.1, 21.75], [3.14, 0.35, 22.3], [6.42, 3.95, 22.81], [-0.95, 7.14, 22.82], [6.82, 2.54, 24.29], [-0.26, 8.81, 23.76], [5.7, 7.19, 23.6], [4.91, 1.62, 25.6], [7.51, 5.83, 23.59], [1.66, 1.77, 25.52], [-1.16, 5.64, 24.19], [4.99, 10.47, 23.01], [-1.13, 3.27, 26.37], [-4.51, 9.18, 23.48], [7.35, 5.24, 26.02], [-2.29, 8.57, 26.3], [0.03, 0.07, 25.29], [1.47, 5.15, 26.06], [8.62, 0.2, 25.89], [2.64, 8.2, 26.13], [5.75, 8.55, 26.38], [4.36, 5.19, 25.99], [-2.49, 5.43, 37.97], [8.58, 2.41, 37.72], [7.2, 4.06, 36.15], [7.19, 1.26, 35.71], [8.58, 2.98, 34.0], [8.58, 0.06, 33.66], [7.2, 1.73, 31.97], [8.56, 4.15, 31.6], [8.57, 0.51, 29.91], [7.19, 3.04, 29.5], [8.6, 4.64, 27.9], [8.57, 1.78, 27.62], [0.27, 5.43, 37.97], [0.28, 2.41, 37.72], [-1.11, 4.06, 36.15], [9.96, 1.26, 35.71], [0.28, 2.98, 34.0], [0.28, 0.06, 33.66], [9.97, 1.69, 32.01], [0.29, 4.13, 31.61], [0.28, 0.51, 29.87], [-1.11, 2.89, 29.62], [0.22, 4.58, 27.92], [0.33, 1.74, 27.55], [9.96, 0.16, 37.97], [4.43, 7.67, 37.72], [3.04, 9.33, 36.15], [3.04, 6.53, 35.71], [4.43, 8.24, 34.0], [4.43, 5.32, 33.66], [3.05, 6.99, 31.98], [4.43, 9.42, 31.59], [4.42, 5.84, 29.85], [3.04, 8.24, 29.54], [4.44, 9.94, 27.83], [4.33, 7.07, 27.48], [3.04, 5.43, 37.97], [3.05, 2.41, 37.72], [1.66, 4.06, 36.15], [1.66, 1.26, 35.71], [3.04, 2.98, 34.0], [3.04, 0.06, 33.66], [1.67, 1.74, 31.96], [3.07, 4.12, 31.59], [3.06, 0.53, 29.84], [1.7, 2.93, 29.46], [3.03, 4.66, 27.82], [3.1, 1.68, 27.43], [1.66, 0.16, 37.97], [-3.87, 7.67, 37.72], [5.81, 9.33, 36.15], [5.81, 6.53, 35.71], [-3.88, 8.24, 34.0], [7.2, 5.32, 33.66], [5.8, 6.99, 31.98], [-3.88, 9.43, 31.6], [7.18, 5.85, 29.89], [5.8, 8.22, 29.55], [-3.84, 9.83, 27.8], [7.25, 7.09, 27.51], [5.81, 5.43, 37.97], [5.82, 2.41, 37.72], [4.43, 4.06, 36.15], [4.43, 1.26, 35.71], [5.81, 2.98, 34.0], [5.81, 0.06, 33.66], [4.43, 1.73, 31.95], [5.8, 4.14, 31.59], [5.81, 0.5, 29.96], [4.44, 2.99, 29.43], [5.8, 4.71, 27.8], [5.88, 1.63, 27.65], [4.43, 0.16, 37.97], [-1.1, 7.67, 37.72], [-2.49, 9.33, 36.15], [-2.49, 6.53, 35.71], [-1.11, 8.24, 34.0], [-1.11, 5.32, 33.66], [-2.5, 6.98, 32.01], [-1.11, 9.41, 31.62], [-1.11, 5.81, 29.93], [-2.5, 8.22, 29.59], [-1.11, 9.91, 27.86], [-1.06, 7.04, 27.64], [7.19, 0.16, 37.97], [1.66, 7.67, 37.72], [0.28, 9.33, 36.15], [0.28, 6.53, 35.71], [1.66, 8.24, 34.0], [1.66, 5.32, 33.66], [0.28, 6.99, 31.99], [1.67, 9.39, 31.63], [1.67, 5.76, 29.98], [0.26, 8.3, 29.52], [1.71, 9.85, 27.77], [1.52, 6.93, 27.63]], "relaxed_positions_A": [[7.41, 0.26, 6.83], [8.14, 3.62, 7.1], [7.43, 1.81, 7.93], [5.14, 5.65, 8.36], [5.78, 2.41, 8.98], [7.09, 4.41, 8.98], [-0.29, 1.65, 8.84], [5.67, 8.95, 8.71], [8.92, 1.78, 9.61], [5.96, 7.12, 9.47], [8.62, 3.55, 10.62], [2.42, 0.29, 10.41], [-3.23, 6.52, 9.93], [11.05, 0.0, 10.6], [2.9, 7.03, 10.81], [8.65, 0.18, 10.81], [2.54, 3.62, 10.72], [4.83, 7.13, 11.39], [2.09, 1.85, 11.63], [5.47, 8.81, 12.32], [0.33, 5.54, 12.37], [0.23, 1.64, 12.4], [2.75, 5.27, 12.5], [5.33, 1.66, 12.63], [5.2, 5.48, 12.48], [0.22, 8.88, 12.65], [3.46, 1.86, 13.36], [0.7, 7.12, 13.57], [3.02, 3.61, 14.28], [7.96, 0.27, 14.29], [2.56, 6.91, 14.32], [5.54, 0.01, 14.42], [-2.56, 6.91, 14.52], [3.11, 0.27, 14.54], [8.05, 3.61, 14.56], [-0.7, 7.12, 15.27], [7.61, 1.86, 15.47], [-0.25, 8.88, 16.18], [5.88, 5.54, 16.2], [5.75, 1.64, 16.23], [-2.77, 5.27, 16.33], [-0.21, 1.64, 16.42], [-0.34, 5.54, 16.45], [5.79, 8.88, 16.47], [9.0, 1.86, 17.18], [6.23, 7.12, 17.38], [8.56, 3.61, 18.09], [2.43, 0.27, 18.11], [-2.98, 6.91, 18.14], [0.0, 0.01, 18.23], [2.98, 6.91, 18.33], [8.64, 0.27, 18.36], [2.51, 3.61, 18.38], [4.84, 7.12, 19.09], [2.07, 1.86, 19.29], [5.28, 8.88, 20.0], [0.34, 5.54, 20.02], [0.21, 1.64, 20.04], [2.77, 5.27, 20.14], [5.32, 1.64, 20.24], [5.19, 5.54, 20.27], [0.25, 8.88, 20.28], [3.46, 1.86, 20.99], [0.63, 7.08, 21.26], [2.95, 3.62, 21.89], [7.2, 0.74, 23.24], [2.49, 6.87, 22.03], [-0.09, 10.47, 22.0], [-2.73, 7.04, 21.77], [3.14, 0.37, 22.31], [6.19, 3.84, 23.08], [-1.0, 7.11, 22.81], [7.25, 2.53, 24.33], [-0.3, 8.81, 23.71], [5.71, 7.1, 23.57], [4.53, 0.78, 25.87], [7.47, 5.67, 23.61], [1.5, 1.63, 25.55], [-1.15, 5.61, 24.15], [4.82, 10.32, 23.04], [-1.18, 3.18, 26.39], [-4.6, 9.11, 23.36], [7.33, 5.16, 26.07], [-2.32, 8.4, 26.34], [-0.03, -0.12, 25.24], [1.39, 5.06, 26.13], [8.56, 0.0, 26.04], [2.65, 8.0, 26.04], [5.71, 8.44, 26.4], [4.32, 5.06, 26.03], [-2.55, 5.33, 38.03], [8.53, 2.31, 37.77], [7.14, 3.97, 36.21], [7.14, 1.16, 35.77], [8.52, 2.88, 34.05], [8.52, -0.04, 33.71], [7.14, 1.6, 32.02], [8.51, 4.04, 31.67], [8.51, 0.47, 29.93], [7.15, 2.92, 29.63], [8.52, 4.5, 27.96], [8.49, 1.66, 27.65], [0.22, 5.33, 38.03], [0.23, 2.31, 37.77], [-1.16, 3.97, 36.21], [9.91, 1.16, 35.77], [0.22, 2.88, 34.05], [0.22, -0.04, 33.71], [9.91, 1.62, 32.02], [0.24, 4.0, 31.67], [0.24, 0.44, 29.92], [-1.16, 2.82, 29.65], [0.2, 4.46, 27.99], [0.27, 1.64, 27.64], [9.91, 0.06, 38.03], [4.38, 7.58, 37.77], [2.99, 9.23, 36.21], [2.99, 6.43, 35.77], [4.37, 8.15, 34.05], [4.37, 5.23, 33.71], [3.0, 6.9, 32.0], [4.37, 9.29, 31.66], [4.37, 5.69, 29.88], [3.01, 8.13, 29.58], [4.42, 9.8, 27.91], [4.32, 6.93, 27.52], [2.99, 5.33, 38.03], [2.99, 2.31, 37.77], [1.6, 3.97, 36.21], [1.6, 1.16, 35.77], [2.99, 2.88, 34.05], [2.99, -0.04, 33.71], [1.61, 1.61, 32.01], [3.01, 4.04, 31.64], [3.01, 0.45, 29.85], [1.62, 2.86, 29.57], [2.98, 4.48, 27.85], [2.94, 1.61, 27.45], [1.6, 0.06, 38.03], [-3.93, 7.58, 37.77], [5.76, 9.23, 36.21], [5.75, 6.43, 35.77], [-3.93, 8.15, 34.05], [7.14, 5.23, 33.71], [5.75, 6.88, 32.0], [-3.92, 9.31, 31.66], [7.12, 5.76, 29.91], [5.75, 8.11, 29.6], [-3.9, 9.66, 27.9], [7.17, 6.96, 27.58], [5.75, 5.33, 38.03], [5.76, 2.31, 37.77], [4.37, 3.97, 36.21], [4.37, 1.16, 35.77], [5.76, 2.88, 34.05], [5.76, -0.04, 33.71], [4.37, 1.62, 31.98], [5.74, 4.03, 31.66], [5.78, 0.47, 29.9], [4.4, 2.85, 29.5], [5.75, 4.52, 27.79], [5.84, 1.6, 27.58], [4.37, 0.06, 38.03], [-1.16, 7.58, 37.77], [-2.55, 9.23, 36.21], [-2.55, 6.43, 35.77], [-1.16, 8.15, 34.05], [-1.16, 5.23, 33.71], [-2.57, 6.89, 32.01], [-1.15, 9.3, 31.66], [-1.16, 5.7, 29.95], [-2.54, 8.12, 29.61], [-1.15, 9.92, 27.83], [-1.1, 6.84, 27.68], [7.14, 0.06, 38.03], [1.61, 7.58, 37.77], [0.22, 9.23, 36.21], [0.22, 6.43, 35.77], [1.6, 8.15, 34.05], [1.6, 5.23, 33.71], [0.23, 6.88, 32.03], [1.6, 9.29, 31.66], [1.62, 5.71, 29.97], [0.2, 8.16, 29.57], [1.68, 9.68, 27.9], [1.5, 6.88, 27.64]], "largest_force_eV_per_A": 0.063}, "notes_on_the_results": {"warnings": ["TiP₂S₆'s bare levels, and so the dipole, are those of its partly filled plane, and may be far from a real surface's. So may the line-up, where the crystals hardly bond.", "The joined cell has rearranged, moving an atom of P in TiP₂S₆ by 2.6 Å, and another search could end elsewhere.", "The crystals have begun to react or mix, and the values include that. These atoms have lost at least half of their shortest bonds to their own crystal, and are bonded to the other: 7 S of TiP₂S₆ (from P to Re) and 2 P of TiP₂S₆ (from S to Re).", "Alone, the slab of TiP₂S₆ has rearranged, moving an atom of Ti by 1.5 Å. Its bare levels are that slab's, and the work is measured against it."]}, "run_times": ["structure search with the learned potential PET-MAD and D3 (186 atoms): 565 s on 16 vCPUs (AMD EPYC).", "r²SCAN+rVV10 potentials and edges of a bulk crystal in our DFT code (18 atoms): 48 s on 16 vCPUs (Intel Xeon).", "HSE06 band edges of a bulk crystal in our DFT code (18 atoms): 22 s on 16 vCPUs (AMD EPYC).", "r²SCAN+rVV10 relaxation of a slab in our DFT code, 3 runs (90 to 186 atoms): 57 to 2,263 s each on 16 vCPUs (AMD EPYC, Intel Xeon).", "r²SCAN+rVV10 single point of a slab in our DFT code (186 atoms): 438 s on 60 vCPUs (Intel Xeon).", "r²SCAN+rVV10 single point of a slab in our DFT code, 2 runs (90 to 96 atoms): 46 to 118 s each on 16 vCPUs (AMD EPYC, Intel Xeon)."]}